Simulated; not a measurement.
{"material": "amorphous Si₅₈Sc₁₉Y₁₇Ti₆ oxide", "family": "silicate, aluminate and oxynitride glasses", "design": {"Al": 0, "Mg": 0, "Sr": 0, "La": 0, "Y": 17, "Sc": 19, "Ta": 0, "Ti": 6, "nitrogen": 0}, "nominal_atomic_percent": {"Si": 20.57, "Sc": 6.74, "Y": 6.03, "Ti": 2.13, "O": 64.54}, "method": "One small cell of this glass, which a learned potential quenched from the melt. r²SCAN in the DFT code relaxed the atoms without spin, in a cell whose volume the potential had set, and HSE06 was run on the result. A gap lies between a cell's highest filled and lowest empty levels at Γ, so tail and defect states count. The formation energy is from the elements' crystals and O₂ and N₂ molecules, with no correction. The quench is many orders of magnitude faster than any real melt's, and the glass has no hydrogen or pores, so a deposited film may be denser or lighter. This composition may crystallise or unmix when it is really melted.", "check_against_measurements": "None of these values has been checked against measurements.", "atoms_in_the_cell": {"O": 51, "Sc": 5, "Si": 16, "Ti": 2, "Y": 5}, "shows_crystalline_order": false, "formation_energy_ev_per_atom": -3.182, "r2scan_gap_ev": 3.914, "hse06_gap_ev": 5.266, "relaxation": {"converged": true, "steps": 13, "energy_change_ev": -0.233, "largest_force_left_ev_per_angstrom": 0.028}, "structure_from_the_learned_potential": {"cubic_cell_side_angstrom": 10.295, "positions_angstrom": {"O": [[7.215, 3.404, 4.304], [1.473, 6.918, 8.304], [3.848, 5.411, 8.297], [3.425, 3.488, 0.857], [6.449, 1.917, 6.885], [9.022, 6.724, 8.898], [4.497, 2.401, 4.99], [7.219, 9.711, 1.39], [2.954, 1.786, 2.767], [1.633, 1.775, 5.144], [2.839, 1.103, 0.204], [2.719, 4.549, 3.217], [6.192, 4.445, 0.717], [9.029, 1.651, 5.331], [8.36, 3.194, 10.019], [6.203, 9.389, 6.023], [9.386, 1.264, 8.447], [2.905, 4.345, 5.791], [0.485, 9.484, 4.858], [8.79, 9.315, 7.157], [2.482, 9.45, 2.289], [3.341, 9.779, 4.819], [3.416, 7.279, 6.404], [1.537, 0.29, 8.581], [5.19, 1.346, 1.358], [2.716, 2.687, 8.149], [5.116, 9.617, 2.968], [9.477, 4.748, 2.504], [8.232, 8.653, 4.722], [3.669, 7.415, 3.557], [7.344, 7.16, 6.943], [6.959, 0.18, 9.054], [7.89, 1.307, 3.018], [0.225, 8.455, 9.991], [3.809, 8.032, 8.759], [9.818, 4.406, 4.917], [0.713, 5.788, 0.263], [5.383, 5.217, 3.376], [6.482, 7.434, 9.384], [9.23, 0.801, 0.619], [4.574, 0.446, 7.907], [4.279, 6.749, 0.654], [7.043, 4.947, 8.54], [9.61, 9.507, 2.631], [4.853, 9.218, 0.35], [10.079, 7.04, 3.827], [7.756, 5.939, 4.265], [5.83, 2.641, 9.132], [0.738, 2.545, 10.017], [5.611, 5.084, 5.804], [0.209, 2.171, 2.829]], "Sc": [[8.736, 9.673, 9.134], [4.547, 5.043, 1.589], [4.247, 9.286, 6.555], [3.82, 5.858, 4.754], [1.399, 0.573, 3.492]], "Si": [[6.855, 3.803, 9.731], [3.624, 8.993, 3.415], [6.534, 4.878, 4.48], [7.476, 6.504, 8.423], [3.063, 6.72, 7.9], [9.458, 2.051, 9.833], [8.498, 0.25, 1.997], [4.986, 7.732, 9.93], [5.637, 10.074, 1.5], [5.995, 1.179, 8.258], [3.677, 1.983, 1.336], [9.306, 5.581, 3.886], [7.629, 8.611, 6.236], [0.274, 6.873, 9.477], [9.697, 8.606, 4.037], [2.016, 1.746, 9.169]], "Ti": [[2.868, 3.022, 4.506], [9.19, 2.825, 4.014]], "Y": [[1.104, 4.162, 1.616], [2.286, 9.209, 0.018], [0.233, 0.662, 6.581], [6.438, 1.344, 4.845], [4.491, 3.609, 7.215]]}}, "structure_relaxed_by_dft": {"cubic_cell_side_angstrom": 10.295, "positions_angstrom": {"O": [[7.186, 3.427, 4.304], [1.479, 6.925, 8.305], [3.879, 5.456, 8.314], [3.489, 3.482, 0.912], [6.479, 1.917, 6.878], [9.036, 6.643, 8.926], [4.487, 2.456, 5.037], [7.232, 9.725, 1.382], [2.938, 1.812, 2.818], [1.608, 1.732, 5.179], [2.825, 1.103, 0.247], [2.632, 4.522, 3.298], [6.29, 4.474, 0.68], [9.008, 1.645, 5.335], [8.397, 3.179, 10.013], [6.217, 9.369, 6.103], [9.389, 1.226, 8.454], [2.879, 4.352, 5.84], [0.493, 9.486, 4.847], [8.81, 9.296, 7.186], [2.486, 9.468, 2.302], [3.432, 9.756, 4.836], [3.382, 7.288, 6.386], [1.576, 0.308, 8.579], [5.168, 1.301, 1.386], [2.78, 2.718, 8.225], [5.133, 9.538, 2.939], [9.46, 4.791, 2.469], [8.231, 8.67, 4.753], [3.621, 7.402, 3.53], [7.41, 7.115, 6.922], [6.951, 0.154, 9.023], [7.886, 1.359, 2.988], [0.204, 8.46, 9.959], [3.807, 8.057, 8.73], [9.733, 4.421, 4.887], [0.791, 5.845, 0.292], [5.328, 5.171, 3.342], [6.478, 7.378, 9.325], [9.236, 0.79, 0.616], [4.577, 0.452, 7.9], [4.292, 6.758, 0.624], [7.065, 4.891, 8.481], [9.58, 9.519, 2.649], [4.894, 9.204, 0.307], [10.056, 7.05, 3.835], [7.703, 5.962, 4.201], [5.864, 2.611, 9.141], [0.744, 2.546, 10.01], [5.565, 5.138, 5.762], [0.2, 2.229, 2.857]], "Sc": [[8.709, 9.682, 9.15], [4.634, 5.038, 1.517], [4.251, 9.252, 6.59], [3.748, 5.839, 4.702], [1.371, 0.642, 3.49]], "Si": [[6.896, 3.773, 9.7], [3.628, 8.975, 3.416], [6.489, 4.899, 4.448], [7.507, 6.449, 8.399], [3.057, 6.722, 7.877], [9.489, 2.032, 9.83], [8.492, 0.275, 2.007], [4.992, 7.717, 9.883], [5.639, 10.037, 1.49], [5.996, 1.174, 8.226], [3.67, 1.97, 1.392], [9.254, 5.6, 3.843], [7.641, 8.598, 6.266], [0.289, 6.871, 9.485], [9.686, 8.612, 4.051], [2.052, 1.752, 9.19]], "Ti": [[2.837, 3.042, 4.582], [9.133, 2.843, 4.036]], "Y": [[1.091, 4.18, 1.674], [2.286, 9.203, 10.295], [0.201, 0.645, 6.557], [6.406, 1.388, 4.843], [4.514, 3.671, 7.2]]}}, "run_times": ["a learned potential's quench at 7 K/ps in LAMMPS, 4 melts to a run, 4 runs (398 to 400 atoms): 2,798 to 2,811 s each on 4 vCPUs (Intel Xeon).", "a learned potential's quench of 6 small cells in LAMMPS (79 atoms): 153 s on 4 vCPUs (Intel Xeon).", "r²SCAN relaxation, 6 runs (79 atoms): 37 to 131 s each on 16 vCPUs (Intel Xeon).", "r²SCAN single point, 6 runs (79 atoms): 7 to 12 s each on 16 vCPUs (Intel Xeon).", "HSE06 single point, 6 runs (79 atoms): 13 to 26 s each on 16 vCPUs (AMD EPYC, Intel Xeon)."]}